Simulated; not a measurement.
{"series": "added H (1 for each (1×1) cell), on bare (100) faces of the class: metallic nitride", "what_changes": "the material, and with it the slab's cell and thickness", "about": "These values are gathered from the members' own records, and the series may have further members that aren't given here. A pair of members is compared in the methods that have both. The methods disagree on it if two put it in opposite orders, each by more than any stated margin, and it's otherwise too close to tell if one is within that margin. Signs are counted likewise. A percentage is null where the mean size is within the margin. Agreement between methods doesn't show that they're right.", "quantities": [{"quantity": "the mean energy of 1/2 H₂(g) → H(surface), in eV", "methods_and_checks": [{"for": ["bare HfN(100), at 9.8 per nm²", "bare NbN(100), at 10.3 per nm²", "bare TiN(100), at 11.2 per nm²", "bare VN(100), at 11.9 per nm²", "bare ZrN(100), at 9.5 per nm²"], "about": "r²SCAN+rVV10, on the lowest structures that a search on learned potentials and DFT's relaxations found. A mean or a change counts from the starting surface. RPBE and rev-vdW-DF2 are single points on the r²SCAN+rVV10 structures and lattice, and of those only rev-vdW-DF2 has dispersion. The cell keeps the untreated lattice, so a modified layer can be strained. Energies have no zero-point, thermal or spin–orbit terms, and none is a barrier. These values haven't been checked against measurements."}, {"for": ["bare cubic TaN(100), at 10.4 per nm²"], "about": "r²SCAN+rVV10, on the lowest structures that a search on learned potentials and DFT's relaxations found. A mean or a change counts from the starting surface. RPBE and rev-vdW-DF2 are single points on the r²SCAN+rVV10 structures and lattice, and of those only rev-vdW-DF2 has dispersion. The cell keeps the untreated lattice, so a modified layer can be strained. Energies have no zero-point, thermal or spin–orbit terms, and none is a barrier. These values haven't been checked against measurements. "}], "members": [{"member": "bare HfN(100), at 9.8 per nm²", "note": "Back bonds broken in the cell: 2. Added atoms that lie beneath a neighbour: 0. Its own record lists a doubt.", "r²SCAN+rVV10": -0.41, "RPBE": -0.17, "rev-vdW-DF2": -0.25}, {"member": "bare NbN(100), at 10.3 per nm²", "note": "Back bonds broken in the cell: 4. Added atoms that lie beneath a neighbour, other than H on N, O or a halogen: 0. Formed, and still on the surface: 1 NH₃ (1 bonded to an atom of the surface).", "r²SCAN+rVV10": -0.12, "RPBE": 0.03, "rev-vdW-DF2": -0.06}, {"member": "bare TiN(100), at 11.2 per nm²", "note": "Back bonds broken in the cell: 7. Added atoms that lie beneath a neighbour, other than H on N, O or a halogen: 0. Formed, and still on the surface: 1 NH₃ (1 bonded to an atom of the surface).", "r²SCAN+rVV10": 0.06, "RPBE": 0.13, "rev-vdW-DF2": 0.08}, {"member": "bare VN(100), at 11.9 per nm²", "note": "Back bonds broken in the cell: 7. Added atoms that lie beneath a neighbour, other than H on N, O or a halogen: 0. Formed, and still on the surface: 1 NH₃ (1 bonded to an atom of the surface). Its own record lists a doubt.", "r²SCAN+rVV10": -0.12, "RPBE": -0.06, "rev-vdW-DF2": -0.12}, {"member": "bare ZrN(100), at 9.5 per nm²", "note": "The added atoms lie on the surface, and break none of its back bonds.", "r²SCAN+rVV10": -0.15, "RPBE": 0.11, "rev-vdW-DF2": 0.0}, {"member": "bare cubic TaN(100), at 10.4 per nm²", "note": "Back bonds broken in the cell: 8. Added atoms that lie beneath a neighbour, other than H on N, O or a halogen: 1. Atoms other than H, N, O, S and halogens that lie over 1.2 Å from the starting places that they best match: 1 Ta (up to 3.8 Å; 1 lifted by over 1.5 Å, and at most 3.8). Its own record lists a doubt.", "r²SCAN+rVV10": -0.36, "RPBE": -0.24, "rev-vdW-DF2": -0.24}], "agreement": {"margin": 0.03, "all methods": {"on_each_member's_sign": {"agree": 4, "disagree": 1, "too_close_to_tell": 1}, "on_each_pair's_order": {"agree": 10, "disagree": 1, "too_close_to_tell": 4}}, "RPBE against r²SCAN+rVV10": {"on_each_member's_sign": {"agree": 4, "disagree": 1, "too_close_to_tell": 1}, "on_each_pair's_order": {"agree": 10, "disagree": 1, "too_close_to_tell": 4}, "mean_difference": 0.15, "mean_absolute_difference_as_percent_of_the_mean_size": 73.8, "mean_absolute_difference_in_changes_between_members_as_percent_of_their_mean_size": 49.7}, "rev-vdW-DF2 against r²SCAN+rVV10": {"on_each_member's_sign": {"agree": 5, "disagree": 0, "too_close_to_tell": 1}, "on_each_pair's_order": {"agree": 11, "disagree": 0, "too_close_to_tell": 4}, "mean_difference": 0.085, "mean_absolute_difference_as_percent_of_the_mean_size": 41.8, "mean_absolute_difference_in_changes_between_members_as_percent_of_their_mean_size": 40.3}}}, {"quantity": "the change of the work function, in eV", "methods_and_checks": [{"for": ["bare HfN(100), at 9.8 per nm²", "bare NbN(100), at 10.3 per nm²", "bare TiN(100), at 11.2 per nm²", "bare VN(100), at 11.9 per nm²"], "about": "r²SCAN+rVV10, on the lowest structures that a search on learned potentials and DFT's relaxations found. A mean or a change counts from the starting surface. RPBE and rev-vdW-DF2 are single points on the r²SCAN+rVV10 structures and lattice, and of those only rev-vdW-DF2 has dispersion. The cell keeps the untreated lattice, so a modified layer can be strained. Energies have no zero-point, thermal or spin–orbit terms, and none is a barrier. These values haven't been checked against measurements. A rebuilt layer's shift of levels depends on the structure that its search ended in, which all the methods share. In 76 such layers a second search moved it by a mean 22% (0.24 eV) in r²SCAN+rVV10, and by up to 2 eV, with a change of sign. It moved 78 plain overlayers' shifts by a mean 4%, and seven of those by 0.05 to 0.5 eV."}, {"for": ["bare ZrN(100), at 9.5 per nm²"], "about": "r²SCAN+rVV10, on the lowest structures that a search on learned potentials and DFT's relaxations found. A mean or a change counts from the starting surface. RPBE and rev-vdW-DF2 are single points on the r²SCAN+rVV10 structures and lattice, and of those only rev-vdW-DF2 has dispersion. The cell keeps the untreated lattice, so a modified layer can be strained. Energies have no zero-point, thermal or spin–orbit terms, and none is a barrier. These values haven't been checked against measurements."}, {"for": ["bare cubic TaN(100), at 10.4 per nm²"], "about": "r²SCAN+rVV10, on the lowest structures that a search on learned potentials and DFT's relaxations found. A mean or a change counts from the starting surface. RPBE and rev-vdW-DF2 are single points on the r²SCAN+rVV10 structures and lattice, and of those only rev-vdW-DF2 has dispersion. The cell keeps the untreated lattice, so a modified layer can be strained. Energies have no zero-point, thermal or spin–orbit terms, and none is a barrier. These values haven't been checked against measurements. A rebuilt layer's shift of levels depends on the structure that its search ended in, which all the methods share. In 76 such layers a second search moved it by a mean 22% (0.24 eV) in r²SCAN+rVV10, and by up to 2 eV, with a change of sign. It moved 78 plain overlayers' shifts by a mean 4%, and seven of those by 0.05 to 0.5 eV."}], "members": [{"member": "bare HfN(100), at 9.8 per nm²", "note": "Its own record lists a doubt.", "r²SCAN+rVV10": 2.04, "RPBE": 2.12, "rev-vdW-DF2": 1.89}, {"member": "bare NbN(100), at 10.3 per nm²", "r²SCAN+rVV10": 0.96, "RPBE": 0.98, "rev-vdW-DF2": 0.8}, {"member": "bare TiN(100), at 11.2 per nm²", "r²SCAN+rVV10": -0.26, "RPBE": -0.2, "rev-vdW-DF2": -0.31}, {"member": "bare VN(100), at 11.9 per nm²", "note": "Its own record lists a doubt.", "r²SCAN+rVV10": -0.93, "RPBE": -0.89, "rev-vdW-DF2": -0.99}, {"member": "bare ZrN(100), at 9.5 per nm²", "r²SCAN+rVV10": 2.34, "RPBE": 2.37, "rev-vdW-DF2": 2.14}, {"member": "bare cubic TaN(100), at 10.4 per nm²", "note": "Its own record lists a doubt.", "r²SCAN+rVV10": 0.65, "RPBE": 0.69, "rev-vdW-DF2": 0.51}], "agreement": {"margin": 0.03, "all methods": {"on_each_member's_sign": {"agree": 6, "disagree": 0}, "on_each_pair's_order": {"agree": 15, "disagree": 0}}, "RPBE against r²SCAN+rVV10": {"on_each_member's_sign": {"agree": 6, "disagree": 0}, "on_each_pair's_order": {"agree": 15, "disagree": 0}, "mean_difference": 0.045, "mean_absolute_difference_as_percent_of_the_mean_size": 3.8, "mean_absolute_difference_in_changes_between_members_as_percent_of_their_mean_size": 1.7}, "rev-vdW-DF2 against r²SCAN+rVV10": {"on_each_member's_sign": {"agree": 6, "disagree": 0}, "on_each_pair's_order": {"agree": 15, "disagree": 0}, "mean_difference": -0.127, "mean_absolute_difference_as_percent_of_the_mean_size": 10.6, "mean_absolute_difference_in_changes_between_members_as_percent_of_their_mean_size": 4.5}}}]}